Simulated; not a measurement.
{"formula": "Ba3AgBi6Se13", "space_group": "P2_1/m", "property": "band gap", "method": {"name": "HSE06, without phonons or spin–orbit coupling", "program": "dft", "known_error": "In our tests HSE06 gave no result for about one crystal in 500."}, "caution": "The crystal's structure or ground state is in some doubt; see the notes after the results.", "values": {"band_gap_eV": null}, "structure": {"cell": {"a": 17.095, "b": 4.235, "c": 18.552, "beta": 90.75}, "sites": [["Ag", "2e", 0.0139, 0.25, 0.2502], ["Ba", "2e", 0.2584, 0.25, 0.3237], ["Ba", "2e", 0.4828, 0.25, 0.1577], ["Ba", "2e", 0.7581, 0.25, 0.2364], ["Bi", "2e", 0.0755, 0.25, 0.9219], ["Bi", "2e", 0.0963, 0.25, 0.524], ["Bi", "2e", 0.3238, 0.25, 0.9751], ["Bi", "2e", 0.5093, 0.25, 0.6172], ["Bi", "2e", 0.691, 0.25, 0.4569], ["Bi", "2e", 0.8321, 0.25, 0.8809], ["Se", "2e", 0.043, 0.25, 0.0845], ["Se", "2e", 0.086, 0.25, 0.7712], ["Se", "2e", 0.2326, 0.25, 0.6252], ["Se", "2e", 0.2741, 0.25, 0.1425], ["Se", "2e", 0.369, 0.25, 0.835], ["Se", "2e", 0.3939, 0.25, 0.4642], ["Se", "2e", 0.5753, 0.25, 0.9854], ["Se", "2e", 0.58, 0.25, 0.3245], ["Se", "2e", 0.6081, 0.25, 0.7325], ["Se", "2e", 0.8069, 0.25, 0.06], ["Se", "2e", 0.8133, 0.25, 0.5577], ["Se", "2e", 0.8836, 0.25, 0.7412], ["Se", "2e", 0.9848, 0.25, 0.4041]], "relaxed_in": "r²SCAN+rVV10", "starting_structure": "a guess, made by putting other elements into another crystal's structure, and relaxing or resizing it with learned potentials"}, "ground_state": {"method": "r²SCAN+rVV10", "program": "dft", "energy_above_hull_meV_per_atom": 20, "band_gap_eV": 0.0, "band_gap_with_spin_orbit_eV": 0.0, "magnetic_order": "ferromagnetic", "kind_of_order_is_decided_in_this_method": false}, "notes_on_the_results": {"notes": ["HSE06 gave no result. It could not be settled whether the bands cross in HSE06.", "The remaining notes are on the crystal's structure and ground state.", "The magnetic order is undecided, since the lowest states are too close to rank with confidence. DFT often gives a metal weak moments that the real one lacks, so this one's may not be real.", "Spin–orbit coupling takes the ground state's density of states at the Fermi level from 0.23 to 0.28 per eV per atom."]}, "run_times": {"this_property": ["HSE06 single point with band energies (46 atoms, 4 k-points, bands at 3 k-points, spin-polarised): 2.6 min on 32 vCPUs (Intel Xeon).", "PBEsol+U single point (46 atoms, 4 k-points, spin-polarised): 83 s on 4 vCPUs (Intel Xeon).", "HSE06 single point (46 atoms, 4 k-points, spin-polarised): 2.4 min on 32 vCPUs (Intel Xeon).", "Together these used 2.7 vCPU-hours."]}}